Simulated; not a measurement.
{"series": "Ordered monolayers: R–SO₃H → RSO₃* + H*; bare wurtzite ZnO(10-10); 2.39 molecules per nm²", "what_changes": "the tail", "about": "These values are gathered from the members' own records, and the series may have further members that aren't given here. A pair of members is compared in the methods that have both. The methods disagree on it if two put it in opposite orders, each by more than any stated margin, and it's otherwise too close to tell if one is within that margin. Signs are counted likewise. A percentage is null where the mean size is within the margin. Agreement between methods doesn't show that they're right.", "quantities": [{"quantity": "the energy of the equation, per molecule, in eV", "methods_and_checks": ["Plane-wave PAW DFT in VASP 6.6.1, at 0 K with no vibrations. rev-vdW-DF2 relaxed the structures, and r²SCAN+rVV10, optB88-vdW and BEEF-vdW are single points on those. These calculations missed our marks against measured monolayers, as their changes of work function are off by 69 to 87%, mostly too negative, and their energies are unchecked. A second, harder search of 55 random layers found a packing over 0.1 eV lower for 3 of them, by up to 0.3 eV (16%). It moved their changes of work function, which depend strongly on the packing, by about 0.14 eV (12%) on average, and by up to 1.6 eV."], "members": [{"member": "R = butyl", "rev-vdW-DF2": -2.99, "r²SCAN+rVV10": -3.29, "optB88-vdW": -3.27, "BEEF-vdW": -2.78}, {"member": "R = phenyl", "rev-vdW-DF2": -2.95, "r²SCAN+rVV10": -3.31, "optB88-vdW": -3.24, "BEEF-vdW": -2.64}, {"member": "R = octyl", "rev-vdW-DF2": -3.22, "r²SCAN+rVV10": -3.5, "optB88-vdW": -3.61, "BEEF-vdW": -3.0}, {"member": "R = 1H,1H,2H,2H-perfluorodecyl", "rev-vdW-DF2": -3.3, "r²SCAN+rVV10": -3.75, "optB88-vdW": -3.88, "BEEF-vdW": -3.3}, {"member": "R = octadecyl", "rev-vdW-DF2": -4.08, "r²SCAN+rVV10": -4.36, "optB88-vdW": -4.82, "BEEF-vdW": -3.77}], "agreement": {"margin": 0.1, "all methods": {"on_each_member's_sign": {"agree": 5, "disagree": 0}, "on_each_pair's_order": {"agree": 8, "disagree": 0, "too_close_to_tell": 2}}, "r²SCAN+rVV10 against rev-vdW-DF2": {"on_each_member's_sign": {"agree": 5, "disagree": 0}, "on_each_pair's_order": {"agree": 8, "disagree": 0, "too_close_to_tell": 2}, "mean_difference": -0.334, "mean_absolute_difference_as_percent_of_the_mean_size": 10.1, "mean_absolute_difference_in_changes_between_members_as_percent_of_their_mean_size": 16.3}, "optB88-vdW against rev-vdW-DF2": {"on_each_member's_sign": {"agree": 5, "disagree": 0}, "on_each_pair's_order": {"agree": 8, "disagree": 0, "too_close_to_tell": 2}, "mean_difference": -0.456, "mean_absolute_difference_as_percent_of_the_mean_size": 13.8, "mean_absolute_difference_in_changes_between_members_as_percent_of_their_mean_size": 47.1}, "BEEF-vdW against rev-vdW-DF2": {"on_each_member's_sign": {"agree": 5, "disagree": 0}, "on_each_pair's_order": {"agree": 8, "disagree": 0, "too_close_to_tell": 2}, "mean_difference": 0.21, "mean_absolute_difference_as_percent_of_the_mean_size": 6.3, "mean_absolute_difference_in_changes_between_members_as_percent_of_their_mean_size": 28.0}}}, {"quantity": "the change of work function, in eV", "methods_and_checks": ["Plane-wave PAW DFT in VASP 6.6.1, at 0 K with no vibrations. rev-vdW-DF2 relaxed the structures, and r²SCAN+rVV10, optB88-vdW and BEEF-vdW are single points on those. These calculations missed our marks against measured monolayers, as their changes of work function are off by 69 to 87%, mostly too negative, and their energies are unchecked. A second, harder search of 55 random layers found a packing over 0.1 eV lower for 3 of them, by up to 0.3 eV (16%). It moved their changes of work function, which depend strongly on the packing, by about 0.14 eV (12%) on average, and by up to 1.6 eV."], "members": [{"member": "R = butyl", "rev-vdW-DF2": 0.15, "r²SCAN+rVV10": 0.22, "optB88-vdW": 0.15, "BEEF-vdW": 0.24}, {"member": "R = phenyl", "rev-vdW-DF2": -0.68, "r²SCAN+rVV10": -0.63, "optB88-vdW": -0.68, "BEEF-vdW": -0.58}, {"member": "R = octyl", "rev-vdW-DF2": 0.25, "r²SCAN+rVV10": 0.32, "optB88-vdW": 0.25, "BEEF-vdW": 0.34}, {"member": "R = 1H,1H,2H,2H-perfluorodecyl", "rev-vdW-DF2": 0.59, "r²SCAN+rVV10": 0.67, "optB88-vdW": 0.6, "BEEF-vdW": 0.69}, {"member": "R = octadecyl", "rev-vdW-DF2": -0.25, "r²SCAN+rVV10": -0.19, "optB88-vdW": -0.25, "BEEF-vdW": -0.17}], "agreement": {"margin": 0.3, "all methods": {"on_each_member's_sign": {"agree": 2, "disagree": 0, "too_close_to_tell": 3}, "on_each_pair's_order": {"agree": 9, "disagree": 0, "too_close_to_tell": 1}}, "r²SCAN+rVV10 against rev-vdW-DF2": {"on_each_member's_sign": {"agree": 2, "disagree": 0, "too_close_to_tell": 3}, "on_each_pair's_order": {"agree": 9, "disagree": 0, "too_close_to_tell": 1}, "mean_difference": 0.066, "mean_absolute_difference_as_percent_of_the_mean_size": 17.2, "mean_absolute_difference_in_changes_between_members_as_percent_of_their_mean_size": 2.3}, "optB88-vdW against rev-vdW-DF2": {"on_each_member's_sign": {"agree": 2, "disagree": 0, "too_close_to_tell": 3}, "on_each_pair's_order": {"agree": 9, "disagree": 0, "too_close_to_tell": 1}, "mean_difference": 0.002, "mean_absolute_difference_as_percent_of_the_mean_size": 0.5, "mean_absolute_difference_in_changes_between_members_as_percent_of_their_mean_size": 0.7}, "BEEF-vdW against rev-vdW-DF2": {"on_each_member's_sign": {"agree": 2, "disagree": 0, "too_close_to_tell": 3}, "on_each_pair's_order": {"agree": 9, "disagree": 0, "too_close_to_tell": 1}, "mean_difference": 0.092, "mean_absolute_difference_as_percent_of_the_mean_size": 24.0, "mean_absolute_difference_in_changes_between_members_as_percent_of_their_mean_size": 1.6}}}]}